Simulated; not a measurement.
{"series": "Reactions of Mo(CO)5 at models of a dielectric's sites", "what_changes": "the site", "about": "These values are gathered from the members' own records, and the series may have further members that aren't given here. A pair of members is compared in the methods that have both. The methods disagree on it if two put it in opposite orders, each by more than any stated margin, and it's otherwise too close to tell if one is within that margin. Signs are counted likewise. A percentage is null where the mean size is within the margin. Agreement between methods doesn't show that they're right.", "quantities": [{"quantity": "the reaction's enthalpy at 298 K, in kJ/mol", "methods_and_checks": ["Single points in def2-TZVPD in PySCF, on ωB97X-D3(BJ) structures (or in a few cases ωB97X-V's) that the learned potential OrbMol-v2 proposed, with harmonic thermal terms. Each is one reaction of free molecules in the gas, which was listed by rule, and the pair may react faster in another way. Against measurements on small molecules, ωB97M-V missed three of our five marks. Its reaction enthalpies are off by 7 kJ/mol on average (8%) in 27 cases with no transition metal, which passed, and by 20 (24%) in 14 with one, which missed. Its 16 rates of abstraction are off threefold on average, which passed. Its 12 other rates are off twentyfold, and their changes between like cases by 106%, which missed. The worst are its only two of transition metals: Ti(NMe2)4 with NH3 is ten million times too slow, for no known reason, and Fe(CO)4 with H2, which changes spin, 20,000 times too fast. Its 20 activation energies are off by 7 kJ/mol (42%), which missed. In that order CCSD(T), which lacks that Ti case, is off by 6%, 16%, elevenfold, eightfold and 21%. Four more cases have no calculated rate. Nearly all the rates are of silanes and germanes, and none is of Mo, W, Ru, Rh or Ir, nor of an exchange between centres, a silylation, an addition to an oxo or a transfer of O. The second reactant is a small molecule that stands for one site of a surface, and its other groups only cap the bonds that would go on into the solid. It's free in the gas, so it lacks the solid's stiffness, crowding and neighbouring sites, and a cap that bends round and binds can set a value or a trend. Each molecule is taken as a monomer, though some dimerise, as many of Al's do. No site's model was checked against a measurement on a surface. So a small difference between two sites may be chance."], "members": [{"member": "a geminal silanol (silica, as Si(OH)2(OSiH3)2), at its H–OSi(OH)(OSiH3)2: Mo(CO)5 + Si(OH)2(OSiH3)2 → MoH(OSi(OH)(OSiH3)2)(CO)5", "note": "Mo(CO)5 is a fragment of the precursor Mo(CO)6, and the cost of making it is left out. Its own record has doubts.", "ωB97M-V": -37.1, "PW6B95-D3(BJ)": -13.0, "PBE0-D3(BJ)": -7.9, "r²SCAN-D4": -13.2}, {"member": "a hydride (silica, as SiH(OSiH3)3), at its H–Si(OSiH3)3: Mo(CO)5 + SiH(OSiH3)3 → MoH(Si(OSiH3)3)(CO)5", "note": "Mo(CO)5 is a fragment of the precursor Mo(CO)6, and the cost of making it is left out. Its own record has doubts.", "ωB97M-V": -83.1, "PW6B95-D3(BJ)": -73.0, "PBE0-D3(BJ)": -78.2, "r²SCAN-D4": -70.1}, {"member": "a lone silanol (silica, as Si(OH)(OSiH3)3), at its H–OSi(OSiH3)3: Mo(CO)5 + Si(OH)(OSiH3)3 → MoH(OSi(OSiH3)3)(CO)5", "note": "Mo(CO)5 is a fragment of the precursor Mo(CO)6, and the cost of making it is left out. Its own record has doubts.", "ωB97M-V": -35.4, "PW6B95-D3(BJ)": -11.0, "PBE0-D3(BJ)": -7.0, "r²SCAN-D4": -11.9}, {"member": "a lone silanol, in its smallest model (silica, as SiH3OH), at its H–OSiH3: Mo(CO)5 + SiH3OH → MoH(OSiH3)(CO)5", "note": "Mo(CO)5 is a fragment of the precursor Mo(CO)6, and the cost of making it is left out. Its own record has doubts.", "ωB97M-V": -13.6, "PW6B95-D3(BJ)": 9.6, "PBE0-D3(BJ)": 11.8, "r²SCAN-D4": 3.9}, {"member": "a methyl (a low-k SiOCH, as Si(CH3)(OSiH3)3), at its Si–CH3: Mo(CO)5 + Si(CH3)(OSiH3)3 → Mo(Si(OSiH3)3)(CH3)(CO)5", "note": "Mo(CO)5 is a fragment of the precursor Mo(CO)6, and the cost of making it is left out.", "ωB97M-V": 44.2, "PW6B95-D3(BJ)": 59.9, "PBE0-D3(BJ)": 56.3, "r²SCAN-D4": 61.7}, {"member": "a pair of neighbouring silanols (silica, as HOSiH2OSiH2OH), at its H–OSiH2OSiH2OH: Mo(CO)5 + HOSiH2OSiH2OH → MoH(OSiH2OSiH2OH)(CO)5", "note": "Mo(CO)5 is a fragment of the precursor Mo(CO)6, and the cost of making it is left out. Its own record has doubts.", "ωB97M-V": -30.4, "PW6B95-D3(BJ)": -6.9, "PBE0-D3(BJ)": -2.6, "r²SCAN-D4": -9.2}, {"member": "a phenolic hydroxyl (an oxidised carbon mask, or a resist, as C6H5OH), at its H–OC6H5: Mo(CO)5 + C6H5OH → MoH(OC6H5)(CO)5", "note": "Mo(CO)5 is a fragment of the precursor Mo(CO)6, and the cost of making it is left out. Its own record has doubts.", "ωB97M-V": -14.0, "PW6B95-D3(BJ)": 11.1, "PBE0-D3(BJ)": 12.2, "r²SCAN-D4": 4.1}, {"member": "a silanol beside a fluoride (silica, as SiF(OH)(OSiH3)2), at its H–OSiF(OSiH3)2: Mo(CO)5 + SiF(OH)(OSiH3)2 → MoH(OSiF(OSiH3)2)(CO)5", "note": "Mo(CO)5 is a fragment of the precursor Mo(CO)6, and the cost of making it is left out. Its own record has doubts.", "ωB97M-V": -36.2, "PW6B95-D3(BJ)": -10.7, "PBE0-D3(BJ)": -7.0, "r²SCAN-D4": -12.9}, {"member": "a silanol beside a methyl (a low-k SiOCH, as Si(OH)(CH3)(OSiH3)2), at its H–OSi(CH3)(OSiH3)2: Mo(CO)5 + Si(OH)(CH3)(OSiH3)2 → MoH(OSi(CH3)(OSiH3)2)(CO)5", "note": "Mo(CO)5 is a fragment of the precursor Mo(CO)6, and the cost of making it is left out. Its own record has doubts.", "ωB97M-V": -33.4, "PW6B95-D3(BJ)": -11.6, "PBE0-D3(BJ)": -6.1, "r²SCAN-D4": -12.0}, {"member": "a silanol on nitride (silicon nitride, as Si(OH)(NH2)3), at its H–OSi(NH2)3: Mo(CO)5 + Si(OH)(NH2)3 → MoH(OSi(NH2)3)(CO)5", "note": "Mo(CO)5 is a fragment of the precursor Mo(CO)6, and the cost of making it is left out. Its own record has doubts.", "ωB97M-V": -15.3, "PW6B95-D3(BJ)": 7.1, "PBE0-D3(BJ)": 11.1, "r²SCAN-D4": 3.0}, {"member": "a silazane ring of two Si (silicon nitride, as cyclo[NHSiH2NHSiH2]), at its H–cyclo[NSiH2NHSiH2]: Mo(CO)5 + cyclo[NHSiH2NHSiH2] → MoH(cyclo[NSiH2NHSiH2])(CO)5", "note": "Mo(CO)5 is a fragment of the precursor Mo(CO)6, and the cost of making it is left out. Its own record has doubts.", "ωB97M-V": 11.9, "PW6B95-D3(BJ)": 32.7, "PBE0-D3(BJ)": 29.4, "r²SCAN-D4": 28.7}, {"member": "an amino group (silicon nitride, as Si(NH2)4), at its H–NHSi(NH2)3: Mo(CO)5 + Si(NH2)4 → MoH(NHSi(NH2)3)(CO)5", "note": "Mo(CO)5 is a fragment of the precursor Mo(CO)6, and the cost of making it is left out. The pair has a bound form at -122 kJ/mol in ωB97M-V, far under both the free reactants and the products. Unless only a cap holds that, the molecule may stay on the site instead, or react in another way. Its own record has other doubts.", "ωB97M-V": 23.4, "PW6B95-D3(BJ)": 43.1, "PBE0-D3(BJ)": 42.2, "r²SCAN-D4": 37.6}, {"member": "an amino group on oxide (silicon oxynitride, as Si(NH2)(OSiH3)3), at its H–NHSi(OSiH3)3: Mo(CO)5 + Si(NH2)(OSiH3)3 → MoH(NHSi(OSiH3)3)(CO)5", "note": "Mo(CO)5 is a fragment of the precursor Mo(CO)6, and the cost of making it is left out. The pair has a bound form at -115 kJ/mol in ωB97M-V, far under both the free reactants and the products. Unless only a cap holds that, the molecule may stay on the site instead, or react in another way. Its own record has other doubts.", "ωB97M-V": 1.4, "PW6B95-D3(BJ)": 22.1, "PBE0-D3(BJ)": 23.9, "r²SCAN-D4": 23.6}, {"member": "an imide bridge (silicon nitride, as SiH3NHSiH3), at its H–N(SiH3)2: Mo(CO)5 + SiH3NHSiH3 → MoH(N(SiH3)2)(CO)5", "note": "Mo(CO)5 is a fragment of the precursor Mo(CO)6, and the cost of making it is left out. Its own record has doubts.", "ωB97M-V": 10.1, "PW6B95-D3(BJ)": 30.1, "PBE0-D3(BJ)": 30.0, "r²SCAN-D4": 28.5}, {"member": "an oxygen vacancy, which is an Si–Si bond (silica, as Si(OH)3(Si(OH)3)), at its Si–Si(OH)3: Mo(CO)5 + Si(OH)3(Si(OH)3) → Mo(Si(OH)3)2(CO)5", "note": "Mo(CO)5 is a fragment of the precursor Mo(CO)6, and the cost of making it is left out. Its own record has doubts.", "ωB97M-V": -109.6, "PW6B95-D3(BJ)": -89.6, "PBE0-D3(BJ)": -92.2, "r²SCAN-D4": -86.6}, {"member": "boron's hydroxyl (silica, as B(OH)(OSiH3)2), at its H–OB(OSiH3)2: Mo(CO)5 + B(OH)(OSiH3)2 → MoH(OB(OSiH3)2)(CO)5", "note": "Mo(CO)5 is a fragment of the precursor Mo(CO)6, and the cost of making it is left out. Its own record has doubts.", "ωB97M-V": -25.5, "PW6B95-D3(BJ)": 0.5, "PBE0-D3(BJ)": 4.1, "r²SCAN-D4": -3.4}], "agreement": {"margin": 4.0, "all methods": {"on_each_member's_sign": {"agree": 10, "disagree": 4, "too_close_to_tell": 2}, "on_each_pair's_order": {"agree": 106, "disagree": 0, "too_close_to_tell": 14}}, "PW6B95-D3(BJ) against ωB97M-V": {"on_each_member's_sign": {"agree": 11, "disagree": 3, "too_close_to_tell": 2}, "on_each_pair's_order": {"agree": 108, "disagree": 0, "too_close_to_tell": 12}, "mean_absolute_difference_as_percent_of_the_mean_size": 65.4, "mean_absolute_difference_in_changes_between_members_as_percent_of_their_mean_size": 10.2}, "PBE0-D3(BJ) against ωB97M-V": {"on_each_member's_sign": {"agree": 10, "disagree": 4, "too_close_to_tell": 2}, "on_each_pair's_order": {"agree": 109, "disagree": 0, "too_close_to_tell": 11}, "mean_difference": 22.7, "mean_absolute_difference_as_percent_of_the_mean_size": 69.1, "mean_absolute_difference_in_changes_between_members_as_percent_of_their_mean_size": 18.4}, "r²SCAN-D4 against ωB97M-V": {"on_each_member's_sign": {"agree": 11, "disagree": 1, "too_close_to_tell": 4}, "on_each_pair's_order": {"agree": 106, "disagree": 0, "too_close_to_tell": 14}, "mean_difference": 19.7, "mean_absolute_difference_as_percent_of_the_mean_size": 59.9, "mean_absolute_difference_in_changes_between_members_as_percent_of_their_mean_size": 9.3}}}, {"quantity": "the enthalpy of the fastest path's highest saddle over the free reactants at 298 K, in kJ/mol", "methods_and_checks": ["Single points in def2-TZVPD in PySCF, on ωB97X-D3(BJ) structures (or in a few cases ωB97X-V's) that the learned potential OrbMol-v2 proposed, with harmonic thermal terms. Each is one reaction of free molecules in the gas, which was listed by rule, and the pair may react faster in another way. Against measurements on small molecules, ωB97M-V missed three of our five marks. Its reaction enthalpies are off by 7 kJ/mol on average (8%) in 27 cases with no transition metal, which passed, and by 20 (24%) in 14 with one, which missed. Its 16 rates of abstraction are off threefold on average, which passed. Its 12 other rates are off twentyfold, and their changes between like cases by 106%, which missed. The worst are its only two of transition metals: Ti(NMe2)4 with NH3 is ten million times too slow, for no known reason, and Fe(CO)4 with H2, which changes spin, 20,000 times too fast. Its 20 activation energies are off by 7 kJ/mol (42%), which missed. In that order CCSD(T), which lacks that Ti case, is off by 6%, 16%, elevenfold, eightfold and 21%. Four more cases have no calculated rate. Nearly all the rates are of silanes and germanes, and none is of Mo, W, Ru, Rh or Ir, nor of an exchange between centres, a silylation, an addition to an oxo or a transfer of O. The second reactant is a small molecule that stands for one site of a surface, and its other groups only cap the bonds that would go on into the solid. It's free in the gas, so it lacks the solid's stiffness, crowding and neighbouring sites, and a cap that bends round and binds can set a value or a trend. Each molecule is taken as a monomer, though some dimerise, as many of Al's do. No site's model was checked against a measurement on a surface. So a small difference between two sites may be chance."]}]}